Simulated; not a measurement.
{"property": "ideal shear strength", "host": "NaCl", "host_structure": "rock-salt", "load": "shear on (1 1 1) along [1 1 -2]", "series": ["Ideal strengths of rock-salt NaCl", "The ideal strength of rock-salt crystals in shear on (1 1 1) along [1 1 -2]"], "definition": "The crystal's (1 1 1) planes, whose normal is z, are sheared evenly towards [1 1 -2], which is x, with its atoms and the other five stresses relaxed. The ideal strength is the first peak of the true stress against the engineering strain, along a path that keeps the cell's periodicity and the symmetry that the load leaves. It is an upper bound for a crystal with no defects, and real ones usually fail far below it.", "method": "r²SCAN, PBEsol and RPBE each relaxed the crystal and followed its own path, in VASP 6.6.1 (a patched build), in a cell of 2 atoms with 512 k-points and Gaussian smearing of 0.07 eV. All values are from plane waves to 600 eV and the PAW datasets Na_pv and Cl_h. Stresses were corrected for the basis's Pulay stress. An optimiser of ours relaxed whatever the load's symmetry leaves free, until what was left should change the stress by about 1% or 0.02 GPa, though a point, even the peak, can be some 6% high where the crystal is about to give way. The highest point was then nudged, within that symmetry, and relaxed again more tightly. A fall of under 2% or 0.03 GPa isn't counted as a peak. The peak is the highest calculated point, so its strain can be off by half a step, and its stress can be about 2% low. HSE06 is a single point at r²SCAN's peak, on 125 k-points. Its stress is the slope of its energy along that path, with r²SCAN's change to the finer mesh added, so it only estimates its own peak. The runs had no spin. r²SCAN's path was tested near its highest stress, and further back if it was unstable there. The test took the phonons by finite displacements (Phonopy), at the 16 wavevectors of a supercell of 32 atoms with 16 k-points, and long waves in every direction from the elastic constants under that stress. It misses instabilities at other wavevectors, and any that has healed by that strain. Wavevectors are in the conventional cell's reciprocal vectors. A long wave's stiffness isn't given where a phonon at Γ is imaginary. Gaps are those on the k-mesh. There is no spin–orbit coupling, zero-point motion or temperature.", "known_errors": "On the cases calculated so far, the main method missed its check against published measurements, most of them taken from abstracts or at second hand: a crystal's lowest limit in shear differed from the stress at an indenter's first pop-in by 38% (1.9 GPa) at the median of 22 crystals, and was the higher in 12, and the order was right in 83% of the pairs whose measurements differ by over 30%. In a sample of cases, a finer k-mesh with less smearing moved most peaks by under 1%, but several metals' by up to 7%. Where a curve pauses, the mesh can also decide whether that pause counts as the first peak, and so change the value severalfold. Single points in a second code, our DFT code, on the same structures gave most peak stresses within 2%, and all over 1 GPa within 6%. Where PBEsol's peak was estimated in the same way as HSE06's, as a test, it missed that functional's own by 1% at the median, but by over 10% in a few cases.", "peak_stress_GPa": {"r2SCAN": 5.21, "PBEsol": 4.68, "RPBE": 2.96, "HSE06": 4.4}, "agreement": "The methods span 2.25 GPa, or 52% of their mean size.", "strain_at_the_peak_percent": {"r2SCAN": 42.0, "PBEsol": 42.0, "RPBE": 36.8}, "how_the_path_ends": {"r2SCAN, PBEsol and RPBE": "The stress passes through a smooth peak."}, "earlier_instability": "In r²SCAN the path becomes unstable at about 25.4% strain and 4.35 GPa, which is 83% of its highest stress, by a soft phonon at Γ. Beyond that the crystal would leave this path. It may fail there, or turn into a less symmetric form that carries more, which wasn't followed.", "peak_stress_over_modulus_under_this_load_r2SCAN": 0.267, "unstrained_crystal": {"space_group": "Fm-3m (225)", "conventional_cell_to_which_the_indices_refer": {"r2SCAN": {"a_ang": 5.597}, "PBEsol": {"a_ang": 5.61}, "RPBE": {"a_ang": 5.849}}, "modulus_under_this_load_from_the_elastic_constants_r2SCAN_GPa": 19.5, "the_same_from_a_parabola_through_the_path's_first_three_points_r2SCAN_GPa": 19.5, "structure_r2SCAN": {"cell_ang": [[-1.143, 1.979, 3.232], [-1.143, -1.979, 3.232], [2.285, 0.0, 3.232]], "atoms_ang": ["Na 0.000 0.000 0.000", "Cl 0.000 0.000 4.847"]}}, "path_r2SCAN": {"columns": ["strain_percent", "stress_GPa", "energy_meV_per_atom", "volume_change_percent", "strain_along_z_percent", "the_Na–Cl_bond_that_stretches_most_ang", "gap_eV"], "rows": ["0.0 | 0.0 | 0.0 | 0.0 | 0.0 | 2.799 | 6.02", "1.4 | 0.28 | 0.3 | 0.0 | 0.0 | 2.807 | 5.99", "3.5 | 0.7 | 1.7 | 0.2 | 0.2 | 2.82 | 5.95", "7.0 | 1.39 | 6.6 | 0.5 | 0.6 | 2.843 | 5.87", "10.5 | 2.07 | 14.9 | 1.0 | 1.3 | 2.869 | 5.78", "14.0 | 2.71 | 26.2 | 1.7 | 2.2 | 2.898 | 5.67", "17.5 | 3.29 | 40.3 | 2.7 | 3.3 | 2.933 | 5.55", "21.0 | 3.81 | 56.9 | 4.0 | 4.5 | 2.97 | 5.43", "24.5 | 4.26 | 75.7 | 5.4 | 5.8 | 3.01 | 5.31", "28.0 | 4.63 | 96.4 | 7.0 | 7.2 | 3.053 | 5.19", "31.5 | 4.88 | 118.3 | 9.1 | 8.7 | 3.101 | 5.08", "35.0 | 5.06 | 141.0 | 11.3 | 10.2 | 3.15 | 4.96", "38.5 | 5.18 | 164.8 | 13.7 | 11.8 | 3.202 | 4.86", "42.0 | 5.21 | 188.9 | 16.4 | 13.5 | 3.257 | 4.76", "45.5 | 5.15 | 212.9 | 19.4 | 15.3 | 3.315 | 4.67", "49.0 | 5.01 | 236.2 | 22.8 | 17.0 | 3.376 | 4.6"]}, "tests_of_stability_r2SCAN": {"columns": ["strain_percent", "lowest_phonon", "stiffness_of_the_softest_long_wave_GPa"], "rows": ["21.0 | 1.58 THz at q = (0, 0, 1) | 6.1", "24.5 | 0.93 THz at Γ | 4.0", "28.0 | 1.61i THz at Γ | –", "31.5 | 2.50i THz at Γ | –", "35.0 | 3.06i THz at Γ | –"]}, "path_PBEsol_strain_percent_and_stress_GPa": "0.0 0.0; 1.4 0.24; 3.5 0.61; 7.0 1.22; 10.5 1.82; 14.0 2.39; 17.5 2.91; 21.0 3.37; 24.5 3.77; 28.0 4.13; 31.5 4.39; 35.0 4.55; 38.5 4.64; 42.0 4.68; 45.5 4.62; 49.0 4.53", "path_RPBE_strain_percent_and_stress_GPa": "0.0 0.0; 1.4 0.18; 3.5 0.44; 7.0 0.89; 10.5 1.31; 14.0 1.71; 17.5 2.07; 21.0 2.37; 24.5 2.6; 25.4 2.65; 26.2 2.7; 27.1 2.74; 28.0 2.77; 28.9 2.81; 29.8 2.84; 30.6 2.87; 31.5 2.89; 32.4 2.91; 33.2 2.93; 34.1 2.94; 35.0 2.94; 35.9 2.95; 36.8 2.96; 38.5 2.95; 42.0 2.91; 45.5 2.83", "at_the_highest_stress_r2SCAN": {"space_group": "C2/m (12)", "stresses_xx_yy_zz_yz_xz_xy_GPa_tension_positive": [-0.01, 0.0, -0.01, 0.0, 5.21, 0.0], "bonds_in_the_cell_with_their_lengths_unstrained_and_here_ang": ["4 Na–Cl: 2.80 to 3.26", "2 Na–Cl: 2.80 to 2.53"], "structure": {"cell_ang": [[0.15, 1.92, 3.669], [0.15, -1.92, 3.669], [3.771, 0.0, 3.669]], "atoms_ang": ["Na 0.000 0.000 0.000", "Cl 2.036 0.000 5.504"]}}, "gaps_there_on_HSE06's_mesh_eV": {"HSE06": 5.37, "r2SCAN": 4.76}, "run_times": ["r²SCAN relaxation of the crystal, in VASP (2 atoms): 82 s on 16 vCPUs (AMD EPYC).", "r²SCAN relaxations along the path, in VASP (2 atoms): 804 s on 16 vCPUs (AMD EPYC).", "HSE06 single point at the peak, in VASP (2 atoms): 98 s on 32 vCPUs (AMD EPYC).", "r²SCAN single point at the peak, in VASP (2 atoms): 32 s on 16 vCPUs (AMD EPYC).", "r²SCAN phonons and stiffness of the unstrained crystal, in VASP (32 atoms): 455 s on 32 vCPUs (Intel Xeon).", "r²SCAN phonons and stiffness of the strained crystal, in VASP, 5 runs (32 atoms): 682 to 1,177 s each on 32 vCPUs (AMD EPYC, Intel Xeon).", "PBEsol relaxation of the crystal, in VASP (2 atoms): 8 s on 16 vCPUs (AMD EPYC).", "PBEsol relaxations along the path, in VASP (2 atoms): 166 s on 16 vCPUs (AMD EPYC).", "RPBE relaxation of the crystal, in VASP (2 atoms): 15 s on 16 vCPUs (AMD EPYC).", "RPBE relaxations along the path, in VASP (2 atoms): 264 s on 16 vCPUs (AMD EPYC)."]}